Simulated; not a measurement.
{"formula": "Ca4Ni5P5", "space_group": "Cmcm", "property": "magnetic ground state among collinear orders", "method": {"name": "r²SCAN", "program": "dft", "known_error": "On metals of V to Ni other than oxides and halides in our tests, it told rightly whether a magnet has a net moment or is an antiferromagnet in 82 of 96, made strong magnets' net moments 14% too large on average, and gave moments to 13 of 22 that have no magnetic order. Its competing phases and elements may have used any of our builds. Put on one zero, their energies agreed within 0.13 meV per atom in nine of ten, but about one magnetic run in fifty ended in another state."}, "notes": ["The moments are spins alone, and a site's is that within a sphere whose radius is about 0.4 of its atom's shortest bond.", "A label such as Ni1 counts that element's sites, in the structure's order.", "Moments that are too large can reverse the polarisation's sign, as they do in iron.", "This is the lowest state found from six collinear starts.", "In our tests r²SCAN made most magnetic metals' net moments too large, a few by over half. A weak moment can be several times too large, and even a large one may not be real."], "caution": "Some of these results are doubtful; see the notes after them.", "values": {"magnetic_order": "ferromagnetic", "kind_of_order_is_decided_in_this_method": false, "net_moment_μB_per_formula_unit": 0.15, "magnetisation_T": 0.008, "site_moments_μB": {"Ni1": 0.1, "Ni4": 0.05}, "spin_polarisation_at_fermi_level_percent": -17}, "structure": {"cell": {"a": 3.836, "b": 29.48, "c": 8.035}, "sites": [["Ca", "8f", 0, 0.1933, -0.0007], ["Ca", "8f", 0, 0.4206, 0.0018], ["Ni", "4a", 0, 0, 0], ["Ni", "4c", 0, 0.1194, 0.25], ["Ni", "4c", 0, 0.2675, 0.25], ["Ni", "4c", 0, 0.5001, 0.25], ["Ni", "4c", 0, 0.8812, 0.25], ["P", "4c", 0, 0.0446, 0.25], ["P", "4c", 0, 0.3434, 0.25], ["P", "4c", 0, 0.6538, 0.25], ["P", "4c", 0, 0.7326, 0.25], ["P", "4c", 0, 0.9559, 0.25]], "relaxed_in": "r²SCAN", "starting_structure": "a guess, made by putting other elements into another crystal's structure, and relaxing or resizing it with learned potentials"}, "ground_state": {"method": "r²SCAN", "program": "dft", "energy_above_hull_meV_per_atom": 33}, "notes_on_the_results": {"notes": ["Its moments are too faint for the states to be ranked, so the kind of order isn't decided.", "The polarisation is averaged over about 0.1 eV, and is negative since it favours the minority spin.", "DFT often gives a metal weak moments that the real one lacks, so this one's may not be real."]}}